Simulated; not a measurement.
{"formula": "Cm2TeS2", "space_group": "P-3m1", "property": "magnetic ground state among collinear orders", "method": {"name": "r²SCAN+rVV10", "program": "dft", "known_error": "On compounds of Ce, Yb and the actinides in our tests, it told rightly whether a magnet has a net moment or is an antiferromagnet in 29 of 41, and gave moments to 30 of 43 that have no magnetic order."}, "notes": ["The moments are spins alone, and a site's is that within a sphere whose radius is about 0.4 of its atom's shortest bond.", "The values with spin–orbit coupling rest on a further run, with no atom moved and the spins started along c. All the others leave it out.", "Rough estimates, from structures that learned potentials relaxed, put some other structures of this formula higher, and DFT didn't calculate them.", "Nearly all the compounds of Cm from which the hull is built are copies of like elements' compounds, so a missing competing phase is likelier than usual.", "The gap in r²SCAN+rVV10 is typically 20 to 30% too narrow, by our tests.", "With spin–orbit coupling a gap in r²SCAN+rVV10 is usually too narrow, so it needn't be nearer the real one than the gap without."], "caution": "Some of these results are doubtful; see the notes after them.", "structure": {"cell": {"a": 4.557, "c": 7.66}, "sites": [["Cm", "2d", "1/3", "2/3", 0.2664], ["Te", "1a", 0, 0, 0], ["S", "2d", "1/3", "2/3", 0.6346]], "relaxed_in": "r²SCAN+rVV10", "starting_structure": "a guess, made by putting other elements into another crystal's structure, with its cell estimated from like compounds, by learned potentials and a fit to DFT's volumes"}, "values": {"magnetic_order": "antiferromagnetic", "kind_of_order_is_decided_in_this_method": true, "net_moment_μB_per_formula_unit": 0.0, "site_moments_μB": {"Cm": [6.67, -6.67]}, "with_spin_orbit": {"sizes_of_spin_moments_μB": {"Cm": 6.5}}, "without_it_on_the_same_k_points": {"sizes_of_spin_moments_μB": {"Cm": 6.67}}, "list_of_orders": [{"order": "the ground state's order (spins opposed in 1/3 of the Cm–Cm pairs at 4.44 Å, 1/3 at 4.86 Å and all at 6.66 Å)", "energy_meV_per_magnetic_atom": -10.5}, {"order": "spins opposed in 2/3 of the Cm–Cm pairs at 4.44 Å, 1/3 at 4.86 Å and all at 6.66 Å", "energy_meV_per_magnetic_atom": -10.4}, {"order": "spins opposed in all of the Cm–Cm pairs at 4.44 Å, all at 4.86 Å and all at 6.66 Å", "energy_meV_per_magnetic_atom": -10.3}, {"order": "spins opposed in 1/3 of the Cm–Cm pairs at 4.44 Å, 2/3 at 4.86 Å and none at 6.66 Å", "energy_meV_per_magnetic_atom": -9.9}, {"order": "parallel spins", "energy_meV_per_magnetic_atom": 0}]}, "ground_state": {"method": "r²SCAN+rVV10", "program": "dft", "energy_above_hull_meV_per_atom": 0}, "notes_on_the_results": {"notes": ["By their coarse meshes of k-points, the list's energies can be several meV off.", "Spins are opposed in 1/3 of the Cm–Cm pairs at 4.44 Å and in 2/3 at 4.56 Å. The spins form (100) layers 1.3 to 2.6 Å apart, two up and two down. The pairs that Te bridges at over 140° are Cm–Te–Cm at 6.66 Å (180°), all opposed.", "This is the lowest state found from eight collinear starts. The list's distances and energies, per Cm, are from rougher runs with fewer k-points, on the structure relaxed from parallel spins. With the full k-points, and relaxed only where that promised a gain, this state lies 10.0 meV per Cm below parallel spins. Relaxing this order promised next to no gain, so its structure is the one to which the parallel start relaxed. The list leaves out further states, from −9.7 up."]}}